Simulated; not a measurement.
{"series": "Adsorption of the compounds MMe3 on TiN(111), with a full layer of F in the places of the next N", "what_changes": "the central atom M", "about": "These values are gathered from the members' own records, and the series may have further members that aren't given here. A pair of members is compared in the methods that have both. The methods disagree on it if two put it in opposite orders, each by more than any stated margin, and it's otherwise too close to tell if one is within that margin. Signs are counted likewise. A percentage is null where the mean size is within the margin. Agreement between methods doesn't show that they're right.", "quantities": [{"quantity": "adsorption energy, in eV", "methods_and_checks": ["Plane-wave PAW DFT, with one adsorbate in a periodic slab's cell. A learned potential proposed the poses, r²SCAN+rVV10 relaxed the best, and the other functionals took its lowest structure, which they relaxed again on metals and left as it was elsewhere, so another form may be lower in them. Each value is for the lowest structure found in which the adsorbate stays whole, counted from the clean slab and the free adsorbate, and is negative for binding. A member that reacted in every start, or in effect in its lowest structure, is missing. Reactions weren't searched for and no barrier was calculated, so a member with no remark on a lower product may be only metastable too. Members can also differ in their cell, as each one's coverage shows, and unlike surfaces in their slab's thickness and in how fully they're ended."], "members": [{"member": "AlMe3", "note": "1.1 per nm²; Al partly bonded to the surface's F at 2.26 Å; counted from the monomer, though its vapour can be largely dimers; its class is unchecked against measurements", "r²SCAN+rVV10": -0.54, "rev-vdW-DF2": -0.42, "vdW-DF2": -0.48}, {"member": "GaMe3", "note": "1.1 per nm²; no bond to the surface; its class is unchecked against measurements", "r²SCAN+rVV10": -0.48, "rev-vdW-DF2": -0.39, "vdW-DF2": -0.46}, {"member": "InMe3", "note": "1.1 per nm²; In partly bonded to the surface's F at 2.68 Å; its class is unchecked against measurements", "r²SCAN+rVV10": -0.53, "rev-vdW-DF2": -0.42, "vdW-DF2": -0.49}], "agreement": {"margin": 0.05, "all methods": {"on_each_member's_sign": {"agree": 3, "disagree": 0}, "on_each_pair's_order": {"agree": 0, "disagree": 0, "too_close_to_tell": 3}}, "rev-vdW-DF2 against r²SCAN+rVV10": {"on_each_member's_sign": {"agree": 3, "disagree": 0}, "on_each_pair's_order": {"agree": 0, "disagree": 0, "too_close_to_tell": 3}, "mean_difference": 0.107, "mean_absolute_difference_as_percent_of_the_mean_size": 20.6, "mean_absolute_difference_in_changes_between_members_as_percent_of_their_mean_size": null}, "vdW-DF2 against r²SCAN+rVV10": {"on_each_member's_sign": {"agree": 3, "disagree": 0}, "on_each_pair's_order": {"agree": 0, "disagree": 0, "too_close_to_tell": 3}, "mean_difference": 0.04, "mean_absolute_difference_as_percent_of_the_mean_size": 7.7, "mean_absolute_difference_in_changes_between_members_as_percent_of_their_mean_size": null}}}]}